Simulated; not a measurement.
{"series": "The (110) films of Ta (bcc), with Cl on the upper face", "what_changes": "the thickness", "about": "These values are gathered from the members' own records, and the series may have further members that aren't given here. A pair of members is compared in the methods that have both. The methods disagree on it if two put it in opposite orders, each by more than any stated margin, and it's otherwise too close to tell if one is within that margin. Signs are counted likewise. A percentage is null where the mean size is within the margin. Agreement between methods doesn't show that they're right.", "quantities": [{"quantity": "the ballistic conductance per area along [1-1-1], in 1/(fΩ m²)", "methods_and_checks": ["Plane-wave DFT in VASP, for perfect, free-standing cuts through the crystal, relaxed in r²SCAN, and scaled to each other method's lattice. The cover has one atom in every 2 repeats of the bare film, or 6.5 per nm². It's perfectly ordered, so it changes the bands but scatters nothing. Its atoms lie 3.3 Å apart, in rows that are 4.7 Å apart and run at 55° to [1-1-1] and 0° to [001]. PBEsol+SOC has spin–orbit coupling. Sizes are nominal. The ballistic conductance counts the open channels at 300 K, and isn't a resistivity. It hasn't been checked against measurements."], "members": [{"member": "0.70 nm, of Ta6Cl", "r²SCAN": 1.03, "PBEsol": 1.03, "RPBE": 1.02, "PBEsol+SOC": 1.02}, {"member": "1.17 nm, of Ta10Cl", "r²SCAN": 1.09, "PBEsol": 1.13, "RPBE": 1.06, "PBEsol+SOC": 1.11}], "agreement": {"margin": 0.05, "all methods": {"on_each_member's_sign": {"agree": 2, "disagree": 0}, "on_each_pair's_order": {"agree": 0, "disagree": 0, "too_close_to_tell": 1}}, "PBEsol against r²SCAN": {"on_each_member's_sign": {"agree": 2, "disagree": 0}, "on_each_pair's_order": {"agree": 1, "disagree": 0}, "mean_difference": 0.02, "mean_absolute_difference_as_percent_of_the_mean_size": 1.9, "mean_absolute_difference_in_changes_between_members_as_percent_of_their_mean_size": 66.7}, "RPBE against r²SCAN": {"on_each_member's_sign": {"agree": 2, "disagree": 0}, "on_each_pair's_order": {"agree": 0, "disagree": 0, "too_close_to_tell": 1}, "mean_difference": -0.02, "mean_absolute_difference_as_percent_of_the_mean_size": 1.9, "mean_absolute_difference_in_changes_between_members_as_percent_of_their_mean_size": 33.3}, "PBEsol+SOC against r²SCAN": {"on_each_member's_sign": {"agree": 2, "disagree": 0}, "on_each_pair's_order": {"agree": 1, "disagree": 0}, "mean_difference": 0.005, "mean_absolute_difference_as_percent_of_the_mean_size": 1.4, "mean_absolute_difference_in_changes_between_members_as_percent_of_their_mean_size": 50.0}}}, {"quantity": "the ballistic conductance per area along [001], in 1/(fΩ m²)", "methods_and_checks": ["Plane-wave DFT in VASP, for perfect, free-standing cuts through the crystal, relaxed in r²SCAN, and scaled to each other method's lattice. The cover has one atom in every 2 repeats of the bare film, or 6.5 per nm². It's perfectly ordered, so it changes the bands but scatters nothing. Its atoms lie 3.3 Å apart, in rows that are 4.7 Å apart and run at 55° to [1-1-1] and 0° to [001]. PBEsol+SOC has spin–orbit coupling. Sizes are nominal. The ballistic conductance counts the open channels at 300 K, and isn't a resistivity. It hasn't been checked against measurements."], "members": [{"member": "0.70 nm, of Ta6Cl", "r²SCAN": 1.34, "PBEsol": 1.32, "RPBE": 1.3, "PBEsol+SOC": 1.3}, {"member": "1.17 nm, of Ta10Cl", "r²SCAN": 1.38, "PBEsol": 1.45, "RPBE": 1.37, "PBEsol+SOC": 1.44}], "agreement": {"margin": 0.05, "all methods": {"on_each_member's_sign": {"agree": 2, "disagree": 0}, "on_each_pair's_order": {"agree": 0, "disagree": 0, "too_close_to_tell": 1}}, "PBEsol against r²SCAN": {"on_each_member's_sign": {"agree": 2, "disagree": 0}, "on_each_pair's_order": {"agree": 0, "disagree": 0, "too_close_to_tell": 1}, "mean_difference": 0.025, "mean_absolute_difference_as_percent_of_the_mean_size": 3.3, "mean_absolute_difference_in_changes_between_members_as_percent_of_their_mean_size": null}, "RPBE against r²SCAN": {"on_each_member's_sign": {"agree": 2, "disagree": 0}, "on_each_pair's_order": {"agree": 0, "disagree": 0, "too_close_to_tell": 1}, "mean_difference": -0.025, "mean_absolute_difference_as_percent_of_the_mean_size": 1.8, "mean_absolute_difference_in_changes_between_members_as_percent_of_their_mean_size": null}, "PBEsol+SOC against r²SCAN": {"on_each_member's_sign": {"agree": 2, "disagree": 0}, "on_each_pair's_order": {"agree": 0, "disagree": 0, "too_close_to_tell": 1}, "mean_difference": 0.01, "mean_absolute_difference_as_percent_of_the_mean_size": 3.7, "mean_absolute_difference_in_changes_between_members_as_percent_of_their_mean_size": null}}}, {"quantity": "the adsorption energy over half a molecule, in eV", "methods_and_checks": ["Plane-wave DFT in VASP, for perfect, free-standing cuts through the crystal, relaxed in r²SCAN, and scaled to each other method's lattice. The cover has one atom in every 2 repeats of the bare film, or 6.5 per nm². It's perfectly ordered, so it changes the bands but scatters nothing. Its atoms lie 3.3 Å apart, in rows that are 4.7 Å apart and run at 55° to [1-1-1] and 0° to [001]. PBEsol+SOC has spin–orbit coupling. Sizes are nominal. The ballistic conductance counts the open channels at 300 K, and isn't a resistivity. It hasn't been checked against measurements."], "members": [{"member": "0.70 nm, of Ta6Cl", "r²SCAN": -3.47, "PBEsol": -3.29, "RPBE": -2.86}, {"member": "1.17 nm, of Ta10Cl", "r²SCAN": -3.39, "PBEsol": -3.23, "RPBE": -2.79}], "agreement": {"margin": 0.03, "all methods": {"on_each_member's_sign": {"agree": 2, "disagree": 0}, "on_each_pair's_order": {"agree": 1, "disagree": 0}}, "PBEsol against r²SCAN": {"on_each_member's_sign": {"agree": 2, "disagree": 0}, "on_each_pair's_order": {"agree": 1, "disagree": 0}, "mean_difference": 0.17, "mean_absolute_difference_as_percent_of_the_mean_size": 5.0, "mean_absolute_difference_in_changes_between_members_as_percent_of_their_mean_size": 25.0}, "RPBE against r²SCAN": {"on_each_member's_sign": {"agree": 2, "disagree": 0}, "on_each_pair's_order": {"agree": 1, "disagree": 0}, "mean_difference": 0.605, "mean_absolute_difference_as_percent_of_the_mean_size": 17.6, "mean_absolute_difference_in_changes_between_members_as_percent_of_their_mean_size": 12.5}}}]}